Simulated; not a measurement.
{"series": "Pairs of Ga on a site of Al with a defect on a site of Al in θ-Al2O3, at the charge -1", "what_changes": "the partner", "about": "These values are gathered from the members' own records, and the series may have further members that aren't given here. A pair of members is compared in the methods that have both. The methods disagree on it if two put it in opposite orders, each by more than any stated margin, and it's otherwise too close to tell if one is within that margin. Signs are counted likewise. A percentage is null where the mean size is within the margin. Agreement between methods doesn't show that they're right.", "quantities": [{"quantity": "the relaxation volume with the Fermi level tied to the valence band's edge, in Å³", "methods_and_checks": ["Plane-wave PAW DFT, from supercells' stresses, with each method on its own lattice. Against measurements, and as a share of their mean size, HSE06 missed the volumes of 12 dopants in Si, Ge, GaAs and diamond by 20% on average, the pressure shifts of 16 levels in Si, Ge, GaAs and InP by 19%, and the traceless dipoles of 6 defects in Si and diamond by 26%, with every clear sign right. Most of those levels' shifts are largely the band's own. No other host was checked, and so no oxide or nitride."], "members": [{"member": "Hf on a site of Al", "HSE06": 13.7, "DD-r²SCAN": 13.3, "r²SCAN": 13.6}, {"member": "Si on a site of Al", "HSE06": 6.6, "DD-r²SCAN": 6.1, "r²SCAN": 6.6}], "agreement": {"margin": 0.7, "all methods": {"on_each_member's_sign": {"agree": 2, "disagree": 0}, "on_each_pair's_order": {"agree": 1, "disagree": 0}}, "DD-r²SCAN against HSE06": {"on_each_member's_sign": {"agree": 2, "disagree": 0}, "on_each_pair's_order": {"agree": 1, "disagree": 0}, "mean_difference": -0.45, "mean_absolute_difference_as_percent_of_the_mean_size": 4.4, "mean_absolute_difference_in_changes_between_members_as_percent_of_their_mean_size": 1.4}, "r²SCAN against HSE06": {"on_each_member's_sign": {"agree": 2, "disagree": 0}, "on_each_pair's_order": {"agree": 1, "disagree": 0}, "mean_difference": -0.05, "mean_absolute_difference_as_percent_of_the_mean_size": 0.5, "mean_absolute_difference_in_changes_between_members_as_percent_of_their_mean_size": 1.4}}}]}